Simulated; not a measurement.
{"material": "amorphous Ge₁₇Sb₁₇Te₆₆", "family": "chalcogenide glasses", "design": {"Ge": 17, "As": 0, "Sb": 17, "Si": 0, "Ga": 0, "chalcogens": {"Te": 100}}, "nominal_atomic_percent": {"Ge": 17, "Sb": 17, "Te": 66.0}, "method": "One small cell of this glass, which a learned potential quenched from the melt. r²SCAN-D3 in the DFT code relaxed the atoms without spin, in a cell whose volume the potential had set, and HSE06 was run on the result. A gap lies between a cell's highest filled and lowest empty levels at Γ. The gap without tail states leaves about four orbitals per hundred atoms out of each band. The formation energy is from the elements' crystals, with no correction. The quench is many orders of magnitude faster than any real melt's, and the glass has no hydrogen or pores, so a deposited film may be denser or lighter. This composition may crystallise or unmix when it is really melted. In tests r²SCAN-D3 lowered the potential's resting cells by 20 to 75 meV/atom, so the potential's structures are approximate.", "check_against_measurements": "None of these values has been checked against measurements.", "atoms_in_the_cell": {"Ge": 14, "Sb": 14, "Te": 54}, "shows_crystalline_order": false, "formation_energy_ev_per_atom": 0.016, "r2scan_gap_ev": 0.542, "r2scan_gap_without_tail_states_ev": 1.046, "hse06_gap_ev": 0.832, "hse06_gap_without_tail_states_ev": 1.373, "relaxation": {"converged": true, "steps": 47, "energy_change_ev": -3.452, "largest_force_left_ev_per_angstrom": 0.052}, "structure_from_the_learned_potential": {"cubic_cell_side_angstrom": 14.086, "positions_angstrom": {"Ge": [[3.607, 2.498, 1.107], [2.629, 11.016, 7.534], [4.896, 11.912, 0.757], [4.291, 4.926, 5.847], [4.932, 9.575, 10.208], [13.685, 11.778, 4.124], [13.211, 10.723, 8.172], [1.554, 3.525, 8.504], [14.079, 8.128, 5.195], [8.088, 4.05, 5.204], [8.3, 13.662, 13.223], [5.454, 1.821, 12.257], [6.993, 11.799, 7.696], [0.698, 11.227, 10.383]], "Sb": [[13.511, 2.05, 4.117], [9.294, 0.581, 7.689], [0.653, 3.662, 12.934], [2.215, 13.155, 2.94], [6.114, 8.098, 6.636], [10.29, 8.445, 1.969], [5.032, 5.907, 11.476], [7.919, 8.454, 12.766], [0.959, 9.009, 1.576], [11.684, 3.605, 6.856], [7.328, 10.975, 3.791], [9.116, 3.011, 14.061], [13.636, 7.316, 10.69], [12.537, 2.358, 11.478]], "Te": [[8.378, 8.591, 4.851], [11.285, 9.1, 9.836], [3.248, 6.812, 1.124], [1.726, 5.065, 10.709], [6.088, 12.43, 12.572], [3.538, 1.86, 8.322], [6.669, 0.127, 8.6], [1.863, 4.576, 1.837], [12.121, 9.96, 5.482], [12.749, 6.099, 13.335], [4.909, 8.771, 12.74], [12.847, 6.103, 7.531], [5.338, 3.305, 10.003], [8.5, 1.67, 11.632], [6.671, 4.358, 3.042], [7.807, 6.229, 11.061], [11.463, 13.045, 10.482], [13.349, 6.988, 2.753], [3.372, 11.812, 9.982], [9.33, 11.951, 6.525], [7.447, 9.988, 9.548], [8.532, 1.468, 5.134], [5.45, 9.716, 2.072], [10.394, 7.499, 7.782], [0.649, 1.091, 1.727], [1.002, 9.258, 12.104], [1.662, 5.055, 6.415], [0.787, 12.782, 6.881], [8.234, 0.771, 1.466], [4.468, 7.197, 4.533], [11.884, 13.896, 4.418], [13.532, 1.954, 8.458], [6.72, 5.087, 7.219], [8.047, 6.887, 1.06], [2.681, 1.419, 12.81], [10.242, 5.536, 4.687], [2.445, 0.774, 5.48], [12.951, 11.015, 1.601], [11.137, 8.635, 13.314], [4.933, 11.062, 6.135], [9.624, 3.65, 8.764], [11.145, 4.838, 11.173], [5.614, 4.006, 13.895], [13.937, 13.319, 11.764], [11.402, 3.667, 2.842], [11.695, 1.827, 0.107], [9.327, 11.137, 1.758], [4.987, 13.942, 2.414], [1.921, 9.79, 4.15], [4.068, 7.402, 8.99], [2.325, 11.752, 0.264], [1.077, 8.831, 7.923], [4.622, 2.811, 4.292], [10.281, 11.995, 12.78]]}}, "structure_relaxed_by_dft": {"cubic_cell_side_angstrom": 14.086, "positions_angstrom": {"Ge": [[3.652, 2.896, 0.866], [2.219, 11.469, 7.091], [5.107, 12.127, 0.722], [4.179, 5.122, 5.517], [4.811, 9.281, 10.158], [13.671, 11.705, 3.974], [12.813, 10.346, 7.526], [1.782, 3.671, 8.69], [0.393, 8.092, 4.979], [7.931, 3.99, 5.29], [8.59, 13.621, 13.283], [5.876, 1.749, 12.166], [6.911, 11.665, 7.775], [0.981, 10.691, 10.684]], "Sb": [[0.133, 1.862, 4.728], [9.118, 0.53, 7.975], [0.465, 3.503, 12.888], [2.582, 13.275, 2.942], [5.783, 8.332, 6.272], [10.25, 8.447, 1.794], [4.926, 5.693, 11.385], [7.868, 8.37, 12.724], [1.778, 9.669, 0.928], [11.785, 3.747, 6.779], [7.312, 11.177, 3.646], [9.492, 3.025, 0.506], [13.017, 6.588, 10.634], [12.583, 1.991, 11.408]], "Te": [[8.219, 8.795, 4.793], [11.115, 9.691, 9.437], [2.798, 5.462, 0.85], [1.547, 5.266, 10.814], [6.453, 12.289, 12.611], [3.717, 1.919, 8.563], [6.525, 13.905, 8.981], [0.68, 4.9, 2.528], [12.105, 9.609, 5.124], [12.373, 6.033, 13.489], [4.9, 8.448, 12.693], [12.77, 6.355, 7.479], [5.839, 3.167, 9.836], [8.652, 1.636, 11.762], [6.662, 4.161, 3.038], [7.713, 6.133, 10.977], [11.721, 12.714, 10.509], [13.806, 7.506, 2.395], [3.534, 11.542, 10.13], [9.203, 12.041, 6.604], [7.3, 9.606, 9.329], [8.254, 1.403, 5.436], [5.447, 9.868, 1.942], [10.232, 7.476, 7.963], [0.693, 1.067, 2.054], [1.301, 8.612, 12.378], [1.726, 5.097, 6.522], [13.547, 12.858, 7.541], [8.555, 0.554, 1.6], [4.089, 7.348, 4.172], [11.988, 0.194, 5.653], [13.715, 2.246, 8.5], [6.401, 5.326, 7.031], [7.976, 6.987, 1.075], [2.595, 1.712, 12.566], [10.049, 5.407, 4.626], [2.389, 0.492, 5.655], [13.361, 10.855, 1.436], [11.164, 8.584, 13.148], [4.977, 11.218, 6.048], [9.679, 3.823, 8.588], [10.913, 4.791, 11.13], [5.819, 4.038, 13.681], [0.076, 13.705, 11.582], [11.216, 3.605, 2.804], [11.96, 1.709, 0.201], [9.6, 11.229, 1.891], [5.239, 0.109, 2.31], [1.897, 10.301, 4.473], [3.795, 7.35, 8.762], [2.606, 12.282, 14.064], [1.01, 9.15, 8.29], [4.484, 2.895, 4.196], [10.605, 11.982, 12.971]]}}, "run_times": ["a learned potential's quench at 0.5 K/ps in LAMMPS, 4 melts to a run, 4 runs (400 atoms): 5,515 to 7,130 s each on 4 vCPUs (AMD EPYC).", "a learned potential's quench of 6 small cells in LAMMPS (82 atoms): 229 s on 4 vCPUs (AMD EPYC).", "r²SCAN-D3 relaxation, 6 runs (82 to 83 atoms): 209 to 888 s each on 16 vCPUs (AMD EPYC, Intel Xeon).", "r²SCAN-D3 single point, 6 runs (82 to 83 atoms): 11 to 25 s each on 16 vCPUs (AMD EPYC, Intel Xeon).", "HSE06 single point, 6 runs (82 to 83 atoms): 39 to 93 s each on 16 vCPUs (AMD EPYC, Intel Xeon)."]}